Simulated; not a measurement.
{"series": "Adsorption of the compounds MF3 on amorphous Al₂O₃ with 7.2 F per nm²", "what_changes": "the central atom M", "about": "These values are gathered from the members' own records, and the series may have further members that aren't given here. A pair of members is compared in the methods that have both. The methods disagree on it if two put it in opposite orders, each by more than any stated margin, and it's otherwise too close to tell if one is within that margin. Signs are counted likewise. A percentage is null where the mean size is within the margin. Agreement between methods doesn't show that they're right.", "quantities": [{"quantity": "adsorption energy, in eV", "methods_and_checks": ["Plane-wave PAW DFT, with one adsorbate in a periodic slab's cell. A learned potential proposed the poses, r²SCAN+rVV10 relaxed the best, and the other functionals took its lowest structure, which they relaxed again on metals and left as it was elsewhere, so another form may be lower in them. Each value is for the lowest structure found in which the adsorbate stays whole, counted from the clean slab and the free adsorbate, and is negative for binding. A member that reacted in every start, or in effect in its lowest structure, is missing. Reactions weren't searched for and no barrier was calculated, so a member with no remark on a lower product may be only metastable too. Members can also differ in their cell, as each one's coverage shows, and unlike surfaces in their slab's thickness and in how fully they're ended."], "members": [{"member": "BF3", "note": "0.9 per nm²; B bonded to the surface's O at 1.43 Å, with 1 Al–O and 1 Al–F bonds of the slab opened, reaching below the outermost atoms; counted from a metastable form of the clean slab; its class is unchecked against measurements", "r²SCAN+rVV10": -1.46, "rev-vdW-DF2": -1.2, "RPBE-D3": -1.02, "HSE06-D3": -1.34, "ωB97M-V": -1.41}, {"member": "NF3", "note": "0.9 per nm²; F bonded to the surface's Al at 1.93 Å, with 1 F–N bond much stretched; counted from a metastable form of the clean slab; the search also met a lower product of a reaction, at -4.83 eV in r²SCAN+rVV10; its class is unchecked against measurements; its own record has a doubt", "r²SCAN+rVV10": -0.57, "rev-vdW-DF2": -0.45, "RPBE-D3": -0.29, "HSE06-D3": -0.19, "ωB97M-V": -0.32}, {"member": "ClF3", "note": "0.9 per nm²; F bonded to the surface's Al at 1.78 Å, with 1 Cl–F bond much stretched, with 1 Al–F bond of the slab opened; counted from a metastable form of the clean slab; its class is unchecked against measurements; its own record has a doubt", "r²SCAN+rVV10": -1.5, "rev-vdW-DF2": -1.35, "RPBE-D3": -1.19, "HSE06-D3": -1.31, "ωB97M-V": -1.45}], "agreement": {"margin": 0.05, "all methods": {"on_each_member's_sign": {"agree": 3, "disagree": 0}, "on_each_pair's_order": {"agree": 2, "disagree": 0, "too_close_to_tell": 1}}, "rev-vdW-DF2 against r²SCAN+rVV10": {"on_each_member's_sign": {"agree": 3, "disagree": 0}, "on_each_pair's_order": {"agree": 2, "disagree": 0, "too_close_to_tell": 1}, "mean_difference": 0.177, "mean_absolute_difference_as_percent_of_the_mean_size": 15.0, "mean_absolute_difference_in_changes_between_members_as_percent_of_their_mean_size": 15.1}, "RPBE-D3 against r²SCAN+rVV10": {"on_each_member's_sign": {"agree": 3, "disagree": 0}, "on_each_pair's_order": {"agree": 2, "disagree": 0, "too_close_to_tell": 1}, "mean_difference": 0.343, "mean_absolute_difference_as_percent_of_the_mean_size": 29.2, "mean_absolute_difference_in_changes_between_members_as_percent_of_their_mean_size": 17.2}, "HSE06-D3 against r²SCAN+rVV10": {"on_each_member's_sign": {"agree": 3, "disagree": 0}, "on_each_pair's_order": {"agree": 2, "disagree": 0, "too_close_to_tell": 1}, "mean_difference": 0.23, "mean_absolute_difference_as_percent_of_the_mean_size": 19.5, "mean_absolute_difference_in_changes_between_members_as_percent_of_their_mean_size": 28.0}, "ωB97M-V against r²SCAN+rVV10": {"on_each_member's_sign": {"agree": 3, "disagree": 0}, "on_each_pair's_order": {"agree": 2, "disagree": 0, "too_close_to_tell": 1}, "mean_difference": 0.117, "mean_absolute_difference_as_percent_of_the_mean_size": 9.9, "mean_absolute_difference_in_changes_between_members_as_percent_of_their_mean_size": 21.5}}}]}